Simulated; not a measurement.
{"formula": "CsPbAsS4", "space_group": "P2_1", "property": "orbital make-up of the electronic states", "method": {"name": "r²SCAN+rVV10, with Löwdin's projections of the states", "program": "our DFT code", "known_error": "In our tests on 61 crystals, our DFT code and VASP agreed within 0.05 eV on a centre and 1 point on a share nine times in ten, but another choice of orbitals often changes a share by 10 to 60% of itself, and typically moves a centre by 0.1 eV, or by 0.3 for an early metal's d and 0.7 for a metal's p."}, "notes": ["Our DFT code projects the states on free atoms' orbitals, made orthogonal by Löwdin's method, and our own script averages over energy, so counts and shares are approximate.", "A shell's centre is the mean energy of the middle 80% of its filled states, over all its element's atoms, and its marks are the means around their 10% and 90% points. Its count includes its share of the bonds, so a formally empty shell has one too.", "Energies are from the valence-band top, and states are counted down to −17 eV. A shell may have gaps between its marks, so its centre is a mean and needn't be a level. Weight in a distant band can pull a mark far out, and the centre too.", "The shares of the highest filled and the lowest empty state are means over any states that are degenerate with them. Those within 0.3 eV can differ, since a flatter band nearby can outweigh that state.", "The rest of the states lies in shells that aren't named, such as most elements' outer s, or in no orbital, as between the atoms. Most metals' empty p shells aren't projected on, so their neighbours' counts and shares take in part of that weight.", "The empty d shell of Cs isn't projected on, so the other atoms' shares take in part of that weight.", "These states are calculated without spin–orbit coupling, which would split Cs 5p and Pb 6p.", "The remaining notes are on the crystal's structure and ground state.", "The gap in r²SCAN+rVV10 is typically 20 to 30% too narrow, by our tests.", "With spin–orbit coupling a gap in r²SCAN+rVV10 is usually too narrow, so it needn't be nearer the real one than the gap without."], "structure": {"cell": {"a": 6.54, "b": 6.903, "c": 9.548, "beta": 110.14}, "sites": [["Cs", "2a", 0.1951, 0, 0.4215], ["Pb", "2a", 0.2711, 0.0314, 0.963], ["As", "2a", 0.3113, 0.4858, 0.1891], ["S", "2a", 0.1154, 0.4498, 0.9531], ["S", "2a", 0.1014, 0.497, 0.3205], ["S", "2a", 0.5074, 0.7461, 0.2231], ["S", "2a", 0.4693, 0.7407, 0.7581]], "relaxed_in": "r²SCAN+rVV10", "starting_structure": "a guess, made by putting other elements into another crystal's structure, and relaxing or resizing it with learned potentials"}, "values": {"filled_shells": {"Cs 5p": {"electrons_per_atom": 6.0, "centre_eV": -7.49, "lower_mark_eV": -7.7, "upper_mark_eV": -7.1}, "Pb 6s": {"electrons_per_atom": 2.0, "centre_eV": -6.41, "lower_mark_eV": -8.5, "upper_mark_eV": -0.8}, "Pb 6p": {"electrons_per_atom": 1.4, "centre_eV": null, "lower_mark_eV": null, "upper_mark_eV": -1.3}, "As 4s": {"electrons_per_atom": 1.4, "centre_eV": -12.9, "lower_mark_eV": -15.4, "upper_mark_eV": -8.0}, "As 4p": {"electrons_per_atom": 2.7, "centre_eV": null, "lower_mark_eV": null, "upper_mark_eV": -3.9}, "S 3p": {"electrons_per_atom": 4.7, "centre_eV": -1.85, "lower_mark_eV": -5.4, "upper_mark_eV": -0.4}}, "shares_within_0.3_eV_of_the_valence_band_top_percent": {"S 3p": 87, "Pb 6s": 9, "Pb 6p": 1, "the rest": 2}, "shares_within_0.3_eV_of_the_conduction_band_bottom_percent": {"S 3p": 54, "As 4s": 25, "Pb 6p": 9, "As 4p": 1, "the rest": 11}, "shares_of_the_highest_filled_state_percent": {"S 3p": 84, "Pb 6s": 13, "Pb 6p": 1, "As 4p": 1, "the rest": 2}, "shares_of_the_lowest_empty_state_percent": {"S 3p": 51, "As 4s": 26, "Pb 6p": 13, "As 4p": 1, "the rest": 10}}, "ground_state": {"method": "r²SCAN+rVV10", "program": "our DFT code", "energy_above_hull_meV_per_atom": 0, "magnetic_order": "none"}, "notes_on_the_results": {"notes": ["Part of Pb 6p lies far down, among the s bands, which pull its lower mark down to −12.2 eV, and can pull its centre too, which comes out at −3.40 eV, so neither is given as a value.", "Part of As 4p lies far down, among the s bands, which pull its lower mark down to −12.4 eV, and can pull its centre too, which comes out at −6.80 eV, so neither is given as a value.", "The highest energy at which Cs 5p holds most of the states is −7.31 eV, with no empty range between that and the next filled states."]}, "run_times": {"this_property": ["Our DFT code, r²SCAN+rVV10 single point with density of states (14 atoms, 48 k-points, 504-point k-mesh for the density of states): 89 s on 16 vCPUs (Intel Xeon)."]}}